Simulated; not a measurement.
{"formula": "LaPd2PtSi", "space_group": "I4mm", "property": "Bader charges", "method": {"name": "r²SCAN, with Bader's analysis of the density", "program": "our DFT code", "known_error": "In our tests on over 100 crystals, our DFT code's and VASP's mean charges of an element differed by 0.01 e in the median, and by about 0.3 e at most, in perchlorates, where our DFT code's match a calculation with all the electrons."}, "notes": ["A Bader charge is not an oxidation state: in a salt it's usually smaller, and in an alloy it also counts how the atoms share the space.", "Our own script averages the atoms' charges, and gives any maximum of the density on a bond between two like atoms of a non-metal or metalloid to those atoms.", "Electrons between the atoms, as in an electride, count as an atom's unless the density has a maximum there.", "The values leave out spin–orbit coupling."], "structure": {"cell": {"a": 4.138, "c": 10.933}, "sites": [["La", "2a", 0, 0, 0], ["Pd", "4b", 0, 0.5, 0.2518], ["Pt", "2a", 0, 0, 0.5781], ["Si", "2a", 0, 0, 0.3642]], "relaxed_in": "r²SCAN", "starting_structure": "a guess, made by putting other elements into another crystal's structure, and relaxing or resizing it with learned potentials"}, "values": {"mean_charges_e": {"La": 1.67, "Pd": -0.59, "Pt": -1.34, "Si": 0.85}, "mean_basin_volumes_Å3": {"La": 20.0, "Pd": 19.1, "Pt": 23.5, "Si": 11.9}}, "ground_state": {"method": "r²SCAN", "program": "our DFT code", "energy_above_hull_meV_per_atom": 0, "magnetic_order": "none"}, "run_times": {"this_property": ["Our DFT code, r²SCAN single point with Bader charges (5 atoms, 864 k-points): 21 s on 4 vCPUs (AMD EPYC)."]}}